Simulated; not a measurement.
{"reaction": "Pt(CH3)2(CO)2 + AlH3 → PtH(CH3)(CO)2 + AlH2(CH3)", "what": "Exchange of ligands in the gas: CH3 on Pt changes places with H on the Al of AlH3.", "about": "One reaction of two uncharged molecules in the gas. The first is a precursor for atomic layer or chemical vapour deposition, a fragment of one or the product of its earlier exchanges, and the other a co-reactant, etchant, by-product or radical that it may meet. Such reactions run where doses overlap, and are only analogues of those on a surface. The reaction was listed by rule, so the same pair may react faster in another way, and its molecules may never have been made. Each is taken as a monomer, though some, such as BH3 and many of Al's, dimerise. Formulas show which atoms are joined, and no multiple bonds.", "method": {"program": "PySCF 2.15.1, in Gaussian basis sets with density fitting. Elements beyond Kr have scalar-relativistic core potentials, and lighter ones no relativity.", "search": "The learned potential OrbMol-v2 searched each molecule's shapes, conformers and spins. It sought the path from random guesses with the bonds half made, and by drawing the free molecules together, and followed each saddle down on both sides. Isomers of one complex are taken to interconvert freely.", "structures": "The lowest few forms of each molecule and the lowest path's saddles were relaxed in ωB97X-D3(BJ), in def2-TZVP with def2-SVP on C and H. So were that path's intermediates, and the reactants' complex and the deepest one where the potential binds them by over 34 kJ/mol, in one whole spin. That functional also gave the harmonic vibrations (by finite differences), the dipoles, the Mayer bond orders and the Hirshfeld charges, whose free atoms are spherical, spin-restricted Hartree–Fock ones.", "energies": "Single points on those structures in def2-TZVPD, with no counterpoise correction. ωB97M-V is the main method, and each molecule has the spin that is lowest in it. Open shells are unrestricted, and so is a singlet saddle, pair's complex or molecule with a partly filled d shell, where ωB97X-D3(BJ) finds that lower. Those states were tested for stability only in that functional, from which the others start. The d⁰ molecules of Cr, Ru and Os were tested too, unless a doubt says otherwise, but are taken as open shells only where all four functionals prefer that by 8 kJ/mol or more, since exact exchange favours it. Other singlet molecules are restricted and untested. r²SCAN has no exact exchange, and usually puts barriers too low. Spin–orbit coupling is left out, but for the levels of free O, OH and halogen atoms, which are from separate first-order PBE0 runs in our DFT code.", "CCSD(T)": "On restricted Hartree–Fock orbitals with a frozen core, in def2-TZVPP, plus MP2's change on going to def2-QZVPP. It isn't extrapolated to a complete basis. Transition metals' outer s and p shells, and the d shells of Ga to Br and In to I, are correlated in these valence bases with no counterpoise correction, which overbinds their saddles and complexes (by up to 26 kJ/mol, or 39%, in a few tests in MP2).", "thermal_terms": "Ideal gases at 1 bar, of rigid rotors with unscaled harmonic vibrations, each in one conformer. The entropy of modes under about 100 cm⁻¹ is damped by Grimme's formula. All the methods share these terms.", "rates": "Transition-state theory from the free reactants over each saddle, with Eckart's tunnelling. That is in series with their meeting, as hard spheres 5 Å across, and with the products' parting, by detailed balance with such a meeting (or for a single product, with its falling apart at kT/h). They're forward rates, in the limit of high pressure, with any complex in a steady state. An error of 10 kJ/mol changes one eightfold at 300 °C. The shared entropies' error can be tenfold too, and isn't in the spread."}, "known_errors": ["Against measurements on small molecules, ωB97M-V missed three of our five marks. Its reaction enthalpies are off by 7 kJ/mol on average (8%) in 27 cases with no transition metal, which passed, and by 20 (24%) in 14 with one, which missed. Its 16 rates of abstraction are off threefold on average, which passed. Its 12 other rates are off twentyfold, and their changes between like cases by 106%, which missed. The worst are its only two of transition metals: Ti(NMe2)4 with NH3 is ten million times too slow, for no known reason, and Fe(CO)4 with H2, which changes spin, 20,000 times too fast. Its 20 activation energies are off by 7 kJ/mol (42%), which missed. In that order CCSD(T), which lacks that Ti case, is off by 6%, 16%, elevenfold, eightfold and 21%. Four more cases have no calculated rate. Nearly all the rates are of silanes and germanes, and none is of Mo, W, Ru, Rh or Ir, nor of an exchange between centres, a silylation, an addition to an oxo or a transfer of O.", "In 47 random cases with a rate, most of them small, a separate search from other random starts gave one over ten times higher in 1 (2%), by 300,000 times, and over ten times lower in 2.", "DFT refines only the potential's lowest saddle for a stage, unless that fails. "], "molecules": {"Pt(CH3)2(CO)2": {"spin": "singlet", "reacting_bonds": ["Pt–C 2.09 Å, order 0.88"], "charges_e": ["Pt +0.27"], "dipole_D": 1.46, "symmetry_number": 2}, "AlH3": {"spin": "singlet", "reacting_bonds": ["Al–H 1.59 Å, order 0.95"], "charges_e": ["Al +0.49"], "dipole_D": 0.0, "symmetry_number": 6}, "PtH(CH3)(CO)2": {"spin": "singlet", "reacting_bonds": ["Pt–H 1.60 Å, order 0.85"], "charges_e": ["Pt +0.19"], "dipole_D": 1.66, "symmetry_number": 1}, "AlH2(CH3)": {"spin": "singlet", "reacting_bonds": ["Al–C 1.95 Å, order 1.07"], "charges_e": ["Al +0.52"], "dipole_D": 0.82, "symmetry_number": 2}}, "reaction_enthalpy_at_298_K_kJ_mol": {"ωB97M-V": -47.9, "PW6B95-D3(BJ)": -45.8, "PBE0-D3(BJ)": -46.7, "r²SCAN-D4": -46.4, "CCSD(T)": -39.5, "range": "8.4 kJ/mol, 19% of their mean size", "signs": "agree"}, "of_which_zero_point_kJ_mol": 1.4, "reaction_entropy_at_298_K_J_mol_K": 30.0, "ωB97M-V_reaction_free_energy_at_1_bar_kJ_mol": {"100 °C": -59.0, "200 °C": -62.0, "300 °C": -64.9, "400 °C": -67.9}, "paths": [{"whole_spin": "singlet", "tries": 128, "path": "The lowest found. A lower one may exist.", "stages": [{"saddle_between": "the reactants' complex and the products' complex, by descents in DFT", "imaginary_mode_cm-1": "70i", "enthalpy_over_the_free_reactants_at_298_K_kJ_mol": {"ωB97M-V": -33.9, "PW6B95-D3(BJ)": -35.9, "PBE0-D3(BJ)": -39.0, "r²SCAN-D4": -37.2, "CCSD(T)": -31.6, "range": "7.4 kJ/mol, 21% of their mean size", "signs": "agree"}, "of_which_zero_point_kJ_mol": 8.2, "entropy_at_298_K_J_mol_K": -162.5, "parting": ["Pt–C 2.14 Å, order 0.74", "Al–H 1.64 Å, order 0.81"], "forming": ["Pt–H 2.20 Å, order 0.09", "Al–C 2.39 Å, order 0.30"], "other_bonds_between_the_two": ["Pt–Al 2.67 Å, order 0.26"], "charge_on_the_first_reactants_atoms_e": 0.24, "structure_Å": "Pt 0.00 0.00 0.00; C 0.73 0.99 -1.75; H 1.37 1.74 -1.27; H 0.07 1.62 -2.38; H 1.35 0.38 -2.42; C -0.82 1.88 0.46; H -1.60 1.83 1.23; H -1.26 2.33 -0.44; H -0.02 2.54 0.82; C 1.00 -1.61 -0.53; O 1.61 -2.50 -0.87; C -0.35 -0.47 1.84; O -0.57 -0.69 2.93; Al -1.42 0.08 -2.26; H -2.27 1.38 -2.61; H -0.85 -0.85 -3.40; H -1.89 -0.69 -0.89"}], "lowest_complexes_found": [{"what": "the products' complex", "enthalpy_over_the_free_reactants_at_298_K_kJ_mol": {"ωB97M-V": -91.9, "PW6B95-D3(BJ)": -90.6, "PBE0-D3(BJ)": -91.1, "r²SCAN-D4": -91.0, "range": "1.3 kJ/mol, 1% of their mean size", "signs": "agree"}, "entropy_at_298_K_J_mol_K": -131.6, "parting": ["Pt–C 3.80 Å, order 0.00", "Al–H 2.91 Å, order 0.03"], "forming": ["Pt–H 1.58 Å, order 0.84", "Al–C 1.96 Å, order 1.07"], "other_bonds_between_the_two": ["Pt–Al 2.66 Å, order 0.37"], "charge_on_the_first_reactants_atoms_e": 0.14}, {"what": "the reactants' complex", "enthalpy_over_the_free_reactants_at_298_K_kJ_mol": {"ωB97M-V": -47.2, "PW6B95-D3(BJ)": -49.2, "PBE0-D3(BJ)": -48.5, "r²SCAN-D4": -48.7, "range": "2.0 kJ/mol, 4% of their mean size", "signs": "agree"}, "entropy_at_298_K_J_mol_K": -144.5, "parting": ["Pt–C 2.08 Å, order 0.89", "Al–H 1.60 Å, order 0.92"], "forming": ["Pt–H 3.17 Å, order 0.00", "Al–C 3.18 Å, order 0.07"], "other_bonds_between_the_two": ["Pt–Al 2.64 Å, order 0.43"], "charge_on_the_first_reactants_atoms_e": 0.3}]}], "rates": {"°C": [100, 200, 300, 400], "log10_rate_constant_cm3_per_molecule_and_s": {"ωB97M-V": [-10.2, -10.9, -11.4, -11.7], "PW6B95-D3(BJ)": [-10.0, -10.7, -11.2, -11.5], "PBE0-D3(BJ)": [-9.7, -10.4, -10.9, -11.3], "r²SCAN-D4": [-9.8, -10.6, -11.1, -11.4], "CCSD(T)": [-10.5, -11.2, -11.6, -11.9], "range": [0.8, 0.8, 0.7, 0.6]}, "ωB97M-V_log10_chance_per_collision": [-0.8, -1.6, -2.1, -2.4], "ωB97M-V_limited_at_300_°C_by": "a saddle", "ωB97M-V_tunnelling_factor_at_the_highest_saddle": [1.0, 1.0, 1.0, 1.0]}, "doubts": ["Some of these results are doubtful; see the notes after them."], "notes_on_the_results": {"doubts": ["DFT didn't confirm the potential's lowest saddle for a stage of the singlet path, so the one given is from its next, which was up to 39 kJ/mol higher.", "Its highest saddle lies below the free reactants in electronic energy, where transition-state theory overstates the rate. No barrier was sought on the way into the complex before it."]}, "run_times": ["search over shapes, conformers and spins, with the learned potential OrbMol-v2, 4 runs (4 to 13 atoms): 13 to 45 s each on 4 vCPUs (AMD EPYC, Intel Xeon).", "ωB97X-D3(BJ) relaxations and vibrations, and single points in four functionals, in PySCF, 2 runs (10 to 13 atoms): 398 to 477 s each on 8 vCPUs (AMD EPYC, Intel Xeon).", "ωB97X-D3(BJ) relaxations and vibrations, and single points in four functionals, in PySCF, 2 runs (4 to 7 atoms): 15 to 45 s each on 4 vCPUs (AMD EPYC).", "search for a reaction's path, with the learned potential OrbMol-v2, 2 runs (17 atoms): 743 to 755 s each on 16 vCPUs (AMD EPYC).", "ωB97X-D3(BJ) saddle search and vibrations, and single points in four functionals, in PySCF (17 atoms): 9,534 s on 8 vCPUs (AMD EPYC).", "ωB97X-D3(BJ) relaxation of a complex, its vibrations, and single points in four functionals, in PySCF, 2 runs (17 atoms): 1,080 to 1,353 s each on 8 vCPUs (AMD EPYC).", "CCSD(T) in a triple-zeta basis, and MP2 in that and a quadruple-zeta one, in PySCF (17 atoms): 4,160 s on 32 vCPUs (AMD EPYC).", "CCSD(T) in a triple-zeta basis, and MP2 in that and a quadruple-zeta one, in PySCF, 2 runs (10 to 13 atoms): 626 to 2,012 s each on 16 vCPUs (AMD EPYC, Intel Xeon).", "CCSD(T) in a triple-zeta basis, and MP2 in that and a quadruple-zeta one, in PySCF, 2 runs (4 to 7 atoms): 7 to 32 s each on 4 vCPUs (AMD EPYC)."]}